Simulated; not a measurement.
{"material": "F-43m CdTe(110) on Fd-3m Si(110)", "family": "junctions of semiconductors and insulators", "design": {"substrate": "Si", "film": "CdTe", "fit": 1}, "method": "One abrupt interface between two stoichiometric slabs in vacuum, at 0 K, with the film strained to the substrate. Indices are on the axes of each space group's standard setting. Each crystal was relaxed beforehand in r²SCAN+rVV10 in VASP. The learned potential PET-MAD ranked its faces and endings, and with D3 chose the arrangement, and but for magnetic metals and some other magnets set the film's thinning and inner displacements and each slab's far face, which DFT holds as they are. r²SCAN+rVV10 in our DFT code (PAW, 480 eV, dipole correction) relaxed up to 6 Å on each side of the interface, and the same atoms of each slab alone, for up to three pairs of endings. The values are those of the pair with the highest work of separation less the cost of its two cuts, which is the potential's less what the bare slabs gain in DFT. Band edges are those of the unstrained bulk crystals in HSE06, plus any spin–orbit shift from r²SCAN in VASP, lined up by the atoms' potentials in each slab's middle, and followed to the interface along any field there.", "check_against_measurements": {"summary": "The valence offsets were compared with published measurements on 103 pairs, whatever face was measured, and the conduction offsets on 40, many of them derived from measured gaps. They were 0.91 and 0.93 eV off (root mean square). Half of the valence offsets were within 0.38 eV, but 19 missed by over 1 eV, and the worst by 3.9 eV. Sorted afterwards, those with a face that is said to be made neutral by a partly filled plane, or with a warning of a field, did no better than predicting no change, and those with a gap of over 6 eV were about 1.2 eV off. The work and the dipole are unchecked. About a fifth of the library was added after this comparison: most of its magnets, ordered alloys and semimetals, every crystal of over 24 atoms, and those with Pr, Nd or a noble gas.", "properties": {"valence offset": {"bar": "missed, with a mean error in a change of 0.92 eV, against a bar of 0.35 and 1.76 for predicting no change", "least_change_taken_as_resolved": "0.95 eV"}, "conduction offset": {"bar": "missed, with a mean error in a change of 0.70 eV, against a bar of 0.35 and 1.42 for predicting no change", "least_change_taken_as_resolved": "0.95 eV"}}}, "known_limit": "Our DFT code often warns that a k-mesh, which is shifted off Γ, lacks the crystal's symmetry. For 107 bulk crystals with that warning, the HSE06 gaps were within 0.1 eV of VASP's. Its effect on the slabs is untested.", "warnings": ["Nothing tests how far the two crystals would react in time, or whether this interface could be grown. Other faces, endings or oxygen contents can give very different values."], "caution": "Some of these results are doubtful; see the notes after them.", "substrate": {"formula": "Si", "space_group": "Fd-3m", "lattice_lengths_A": [5.431, 5.431, 5.431], "face": "(110)", "cells_in_the_ending": 1, "outer_planes_before_relaxing": "Si₂, Si₂ at 1.9 Å", "hse06_gap_eV": 1.12, "r2scan_rvv10_gap_without_spin_orbit_coupling_eV": 0.72, "spin_orbit_coupling_included": false, "bare_ionisation_energy_eV": 5.51, "bare_electron_affinity_eV": 4.39}, "film": {"formula": "CdTe", "space_group": "F-43m", "lattice_lengths_A": [6.527, 6.527, 6.527], "face": "(110)", "cells_in_the_ending": 1, "outer_planes_before_relaxing": "CdTe, CdTe at 2.3 Å", "on_the_relaxed_bare_face": "each element's outermost atom lies at a depth of 0.0 Å for Te and 0.8 Å for Cd", "note": "The lattice lengths are the unstrained crystal's, and the bare levels the strained film's.", "hse06_gap_eV": 1.29, "r2scan_rvv10_gap_without_spin_orbit_coupling_eV": 1.17, "spin_orbit_coupling_included": true, "bare_ionisation_energy_eV": 5.48, "bare_electron_affinity_eV": 4.19}, "fit": "2 cells of CdTe(110) on 3 of Si(110), with [001] along [1-1-2], in 62.6 Å² and 118 atoms; the film is strained by +1.9% and +1.9% in the plane and −1.6% along its normal", "values": {"valence_offset_eV": -0.66, "conduction_offset_eV": -0.49, "work_of_separation_J_per_m2": 1.3, "shortest_distance_across_A": 2.48, "interface_dipole_eV": -0.69, "alignment": "staggered (type II), with the lower conduction edge in CdTe and the higher valence edge in Si"}, "standard_errors": {}, "definitions": {"valence_offset_eV": "The film's valence edge less the substrate's.", "conduction_offset_eV": "The film's conduction edge less the substrate's.", "work_of_separation_J_per_m2": "The energy to part the interface into two relaxed slabs, with the film still strained.", "shortest_distance_across_A": "The shortest distance between an atom of the substrate and one of the film.", "interface_dipole_eV": "How far joining raises the film's levels against the substrate's, from where a common vacuum level puts them."}, "search": ["the learned potential PET-MAD, with D3's dispersion, relaxed 32 placings, and has a work of separation of 1.29 J/m² for this one", "Si ends, before relaxing and in one cell of its face, in Si₂, Si₂ at 1.9 Å", "CdTe ends, before relaxing and in one cell of its face, in CdTe, CdTe at 2.3 Å", "the far face of Si, away from the interface, is capped with hydrogen, which the count of atoms includes"], "other_endings": [], "bonding": "shortest distance across 2.48 Å (Cd–Si, the film's atom first); contacts within 1.17 times their covalent radii and 0.7 Å of both atoms' shortest: Cd–Si 4.8 per nm² at 2.48–2.65 Å, Te–Si 4.8 per nm² at 2.57–2.75 Å", "structure": {"cell_A": [[3.84, 5.431, 0.0], [-7.681, 5.431, 0.0], [0.0, 0.0, 60.48]], "symbols": "Si Si Si Si Si Si Si Si Si Si Si Si Si Si Si Si Si Si Si Si Si Si Si Si H H Si Si Si Si Si Si Si Si Si Si Si Si Si Si Si Si Si Si Si Si Si Si Si Si H H Si Si Si Si Si Si Si Si Si Si Si Si Si Si Si Si Si Si Si Si Si Si Si Si H H Cd Te Cd Te Cd Te Cd Te Cd Te Cd Te Cd Te Cd Te Cd Te Cd Te Cd Te Cd Te Cd Te Cd Te Cd Te Cd Te Cd Te Cd Te Cd Te Cd Te", "substrate_atoms": 78, "positions_from_the_learned_potential_A": [[-3.83, 6.79, 8.98], [-1.91, 5.45, 8.98], [-5.75, 4.08, 10.88], [-3.83, 8.15, 10.88], [-3.84, 6.79, 12.8], [-1.92, 5.44, 12.8], [-1.92, 9.5, 14.71], [-3.84, 8.15, 14.71], [-3.84, 6.79, 16.63], [-1.92, 5.43, 16.63], [-5.76, 4.07, 18.55], [-3.84, 8.15, 18.55], [-3.84, 6.79, 20.47], [-1.92, 5.43, 20.47], [-1.92, 9.5, 22.39], [-3.84, 8.15, 22.39], [-3.84, 6.79, 24.31], [-1.92, 5.43, 24.31], [-1.92, 9.49, 26.21], [-3.84, 8.15, 26.23], [-3.79, 6.77, 28.13], [-1.88, 5.39, 28.18], [-2.1, 9.6, 29.97], [-3.79, 7.99, 30.12], [-3.83, 7.65, 7.77], [-1.91, 4.58, 7.77], [0.01, 1.35, 8.98], [-5.75, 5.45, 8.98], [1.93, 4.08, 10.88], [0.01, 2.72, 10.88], [0.0, 1.36, 12.8], [-5.76, 5.44, 12.8], [1.92, 4.07, 14.71], [0.0, 2.72, 14.71], [0.0, 1.36, 16.63], [-5.76, 5.43, 16.63], [1.92, 4.07, 18.55], [0.0, 2.72, 18.55], [-0.0, 1.36, 20.47], [-5.76, 5.43, 20.47], [1.92, 4.07, 22.39], [0.0, 2.72, 22.39], [0.0, 1.36, 24.31], [-5.76, 5.43, 24.31], [1.9, 4.07, 26.23], [-0.02, 2.72, 26.21], [-0.07, 1.32, 28.07], [-5.77, 5.49, 28.06], [1.95, 3.89, 30.03], [0.01, 2.63, 30.0], [0.01, 2.22, 7.77], [-5.75, 4.58, 7.77], [0.01, 6.79, 8.98], [1.93, 5.45, 8.98], [-1.91, 4.08, 10.88], [-3.83, 2.72, 10.88], [0.0, 6.79, 12.8], [1.92, 5.44, 12.8], [-1.92, 4.07, 14.71], [0.0, 8.15, 14.71], [-0.0, 6.79, 16.63], [1.92, 5.43, 16.63], [-1.92, 4.07, 18.55], [-3.84, 2.72, 18.55], [-0.0, 6.79, 20.47], [1.92, 5.43, 20.47], [-1.92, 4.07, 22.39], [-3.84, 2.72, 22.39], [0.0, 6.79, 24.31], [1.92, 5.43, 24.31], [-1.92, 4.08, 26.23], [0.01, 8.13, 26.27], [-0.02, 6.82, 28.26], [1.88, 5.38, 28.2], [-1.86, 4.2, 30.24], [-3.85, 2.99, 30.11], [0.01, 7.65, 7.77], [1.93, 4.58, 7.77], [-6.01, 6.66, 51.94], [-3.35, 6.35, 52.71], [-2.47, 7.59, 50.35], [-3.45, 10.28, 50.26], [-6.29, 6.27, 48.01], [-3.44, 6.24, 48.01], [-2.45, 7.63, 45.74], [-3.44, 10.31, 45.74], [-6.29, 6.27, 43.47], [-3.44, 6.24, 43.47], [-2.45, 7.63, 41.2], [-3.44, 10.31, 41.2], [-6.29, 6.27, 38.93], [-3.44, 6.24, 38.93], [-2.45, 7.63, 36.66], [-3.44, 10.31, 36.66], [-6.25, 6.43, 34.55], [-3.47, 6.19, 34.44], [-2.67, 6.25, 31.73], [-6.89, 6.06, 31.65], [-2.17, 3.94, 51.94], [0.49, 3.63, 52.71], [1.37, 4.88, 50.35], [0.39, 7.56, 50.26], [-2.45, 3.56, 48.01], [0.4, 3.52, 48.01], [1.39, 4.91, 45.74], [0.4, 7.6, 45.74], [-2.45, 3.56, 43.47], [0.4, 3.52, 43.47], [1.39, 4.91, 41.2], [0.4, 7.6, 41.2], [-2.45, 3.56, 38.93], [0.4, 3.52, 38.93], [1.39, 4.91, 36.66], [0.4, 7.6, 36.66], [-2.43, 3.58, 34.46], [0.42, 3.63, 34.34], [1.57, 5.14, 32.14], [-0.02, 7.43, 32.47]], "relaxed_positions_A": [[-3.83, 6.79, 8.98], [-1.91, 5.45, 8.98], [-5.75, 4.08, 10.88], [-3.83, 8.15, 10.88], [-3.84, 6.79, 12.8], [-1.92, 5.44, 12.8], [-1.92, 9.5, 14.71], [-3.84, 8.15, 14.71], [-3.84, 6.79, 16.63], [-1.92, 5.43, 16.63], [-5.76, 4.07, 18.55], [-3.84, 8.15, 18.55], [-3.84, 6.79, 20.47], [-1.92, 5.43, 20.47], [-1.92, 9.5, 22.39], [-3.84, 8.15, 22.39], [-3.84, 6.79, 24.31], [-1.92, 5.43, 24.31], [-1.92, 9.49, 26.22], [-3.84, 8.15, 26.23], [-3.79, 6.78, 28.14], [-1.88, 5.38, 28.19], [-2.11, 9.6, 29.97], [-3.8, 8.0, 30.13], [-3.83, 7.65, 7.77], [-1.91, 4.58, 7.77], [0.01, 1.35, 8.98], [-5.75, 5.45, 8.98], [1.93, 4.08, 10.88], [0.01, 2.72, 10.88], [0.0, 1.36, 12.8], [-5.76, 5.44, 12.8], [1.92, 4.07, 14.71], [0.0, 2.72, 14.71], [0.0, 1.36, 16.63], [-5.76, 5.43, 16.63], [1.92, 4.07, 18.55], [0.0, 2.72, 18.55], [0.0, 1.36, 20.47], [-5.76, 5.43, 20.47], [1.92, 4.07, 22.39], [0.0, 2.72, 22.39], [0.0, 1.36, 24.31], [-5.76, 5.43, 24.31], [1.9, 4.07, 26.24], [-0.02, 2.72, 26.21], [-0.07, 1.32, 28.09], [-5.77, 5.5, 28.07], [1.95, 3.9, 30.05], [0.01, 2.65, 30.0], [0.01, 2.22, 7.77], [-5.75, 4.58, 7.77], [0.01, 6.79, 8.98], [1.93, 5.45, 8.98], [-1.91, 4.08, 10.88], [-3.83, 2.72, 10.88], [0.0, 6.79, 12.8], [1.92, 5.44, 12.8], [-1.92, 4.07, 14.71], [0.0, 8.15, 14.71], [0.0, 6.79, 16.63], [1.92, 5.43, 16.63], [-1.92, 4.07, 18.55], [-3.84, 2.72, 18.55], [0.0, 6.79, 20.47], [1.92, 5.43, 20.47], [-1.92, 4.07, 22.39], [-3.84, 2.72, 22.39], [0.0, 6.79, 24.31], [1.92, 5.43, 24.31], [-1.92, 4.08, 26.24], [0.01, 8.14, 26.27], [-0.02, 6.83, 28.26], [1.87, 5.38, 28.2], [-1.86, 4.18, 30.25], [-3.85, 2.98, 30.12], [0.01, 7.65, 7.77], [1.93, 4.58, 7.77], [-5.99, 6.66, 51.93], [-3.33, 6.35, 52.7], [-2.45, 7.6, 50.34], [-3.43, 10.28, 50.25], [-6.27, 6.28, 48.0], [-3.41, 6.24, 48.0], [-2.43, 7.64, 45.73], [-3.41, 10.32, 45.73], [-6.27, 6.28, 43.46], [-3.41, 6.24, 43.46], [-2.43, 7.64, 41.19], [-3.41, 10.32, 41.19], [-6.27, 6.28, 38.92], [-3.41, 6.24, 38.92], [-2.43, 7.64, 36.65], [-3.41, 10.32, 36.65], [-6.24, 6.46, 34.54], [-3.46, 6.21, 34.45], [-2.69, 6.24, 31.7], [-6.88, 6.06, 31.68], [-2.15, 3.95, 51.93], [0.51, 3.64, 52.7], [1.39, 4.88, 50.34], [0.41, 7.57, 50.25], [-2.43, 3.56, 48.0], [0.43, 3.53, 48.0], [1.41, 4.92, 45.73], [0.43, 7.6, 45.73], [-2.43, 3.56, 43.46], [0.43, 3.53, 43.46], [1.41, 4.92, 41.19], [0.43, 7.6, 41.19], [-2.43, 3.56, 38.92], [0.43, 3.53, 38.92], [1.41, 4.92, 36.65], [0.43, 7.6, 36.65], [-2.42, 3.61, 34.41], [0.43, 3.64, 34.35], [1.64, 5.17, 32.16], [-0.01, 7.41, 32.49]], "largest_force_eV_per_A": 0.03}, "notes_on_the_results": {"warnings": ["Alone, the slab of Si has states deep in its gap, as a face that isn't fully reconstructed does. Its bare levels, the dipole and the work may therefore be far from a real surface's, and so may the line-up where the crystals hardly bond.", "The joined cell has rearranged, moving an atom of Cd in CdTe by 1.5 Å, and another search could end elsewhere."]}, "run_times": ["structure search with the learned potential PET-MAD and D3 (118 atoms): 258 s on 16 vCPUs (AMD EPYC).", "r²SCAN+rVV10 potentials and edges of a bulk crystal in our DFT code, 2 runs (2 atoms): 4 to 5 s each on 16 vCPUs (AMD EPYC, Intel Xeon).", "HSE06 band edges of a bulk crystal in our DFT code, 2 runs (2 atoms): 6 to 9 s each on 16 vCPUs (AMD EPYC, Intel Xeon).", "r²SCAN+rVV10 relaxation of a slab in our DFT code, 3 runs (40 to 118 atoms): 37 to 186 s each on 16 vCPUs (AMD EPYC).", "r²SCAN+rVV10 single point of a slab in our DFT code, 3 runs (40 to 118 atoms): 20 to 147 s each on 16 vCPUs (AMD EPYC)."]}